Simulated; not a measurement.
{"material": "amorphous Si₉₀Y₁₀ oxide", "family": "silicate, aluminate and oxynitride glasses", "design": {"Al": 0, "Mg": 0, "Sr": 0, "La": 0, "Y": 10, "Sc": 0, "Ta": 0, "Ti": 0, "nitrogen": 0}, "nominal_atomic_percent": {"Si": 30.51, "Y": 3.39, "O": 66.1}, "method": "One small cell of this glass, which a learned potential quenched from the melt. r²SCAN in the DFT code relaxed the atoms without spin, in a cell whose volume the potential had set, and HSE06 was run on the result. A gap lies between a cell's highest filled and lowest empty levels at Γ, so tail and defect states count. The formation energy is from the elements' crystals and O₂ and N₂ molecules, with no correction. The quench is many orders of magnitude faster than any real melt's, and the glass has no hydrogen or pores, so a deposited film may be denser or lighter. This composition may crystallise or unmix when it is really melted.", "check_against_measurements": "None of these values has been checked against measurements.", "atoms_in_the_cell": {"O": 54, "Si": 24, "Y": 4}, "shows_crystalline_order": false, "formation_energy_ev_per_atom": -3.004, "r2scan_gap_ev": 4.756, "hse06_gap_ev": 5.833, "relaxation": {"converged": true, "steps": 7, "energy_change_ev": -0.098, "largest_force_left_ev_per_angstrom": 0.062}, "structure_from_the_learned_potential": {"cubic_cell_side_angstrom": 10.73, "positions_angstrom": {"O": [[7.227, 2.822, 5.844], [9.083, 9.514, 10.459], [0.758, 4.991, 7.347], [3.009, 1.545, 7.529], [3.404, 10.151, 9.115], [9.416, 8.886, 5.337], [1.386, 4.886, 2.719], [2.435, 0.458, 4.279], [3.911, 4.934, 3.413], [7.274, 9.501, 1.619], [3.227, 4.213, 8.955], [6.435, 5.449, 8.507], [3.225, 5.615, 0.24], [8.363, 5.347, 2.203], [9.019, 2.594, 3.912], [7.909, 3.122, 8.596], [6.233, 1.199, 2.163], [2.166, 5.451, 5.343], [5.63, 8.637, 8.961], [3.724, 7.263, 2.268], [2.654, 9.854, 6.562], [9.557, 8.167, 1.985], [10.637, 1.009, 0.254], [5.36, 10.442, 0.149], [9.563, 2.219, 6.58], [5.114, 10.58, 7.259], [5.806, 5.811, 1.678], [6.004, 3.354, 3.542], [5.508, 6.897, 4.107], [4.028, 9.088, 4.469], [0.588, 7.476, 6.505], [0.868, 5.204, 9.933], [5.362, 8.016, 6.502], [6.761, 9.127, 4.619], [8.235, 0.451, 5.176], [9.193, 0.824, 8.8], [1.366, 7.398, 0.983], [7.69, 7.25, 0.353], [1.283, 8.915, 4.509], [1.87, 3.043, 0.25], [2.316, 3.087, 4.442], [4.77, 3.845, 6.091], [7.508, 9.447, 7.087], [3.744, 1.956, 2.537], [7.423, 4.602, 10.729], [1.145, 1.753, 2.386], [7.916, 1.008, 0.387], [5.155, 1.502, 4.747], [10.482, 6.729, 4.157], [9.156, 5.393, 8.797], [3.846, 8.029, 10.568], [2.894, 6.561, 7.554], [10.52, 3.112, 8.783], [10.081, 3.375, 1.157]], "Si": [[1.605, 6.264, 6.674], [8.555, 2.021, 5.316], [2.361, 1.786, 3.409], [0.02, 8.004, 5.043], [2.297, 4.431, 10.263], [5.211, 1.931, 3.17], [5.386, 8.296, 4.88], [5.96, 9.209, 7.451], [2.894, 7.13, 0.896], [2.385, 4.685, 3.902], [4.53, 9.386, 9.958], [7.689, 4.665, 9.087], [2.6, 9.732, 4.943], [9.248, 2.302, 8.156], [3.503, 0.048, 7.596], [8.023, 9.641, 5.528], [9.284, 0.385, 10.35], [10.631, 4.732, 8.723], [5.776, 2.999, 5.224], [0.56, 2.346, 0.989], [7.32, 5.851, 1.095], [8.477, 8.586, 0.953], [4.767, 6.185, 2.872], [6.666, 0.119, 1.03]], "Y": [[8.203, 3.124, 2.083], [2.848, 3.491, 6.898], [10.546, 6.252, 2.113], [4.513, 6.215, 8.854]]}}, "structure_relaxed_by_dft": {"cubic_cell_side_angstrom": 10.73, "positions_angstrom": {"O": [[7.231, 2.8, 5.874], [9.08, 9.528, 10.505], [0.757, 5.028, 7.35], [3.005, 1.513, 7.46], [3.39, 10.152, 9.094], [9.457, 8.889, 5.341], [1.441, 4.916, 2.689], [2.421, 0.494, 4.324], [3.944, 4.939, 3.431], [7.246, 9.496, 1.622], [3.206, 4.182, 8.961], [6.419, 5.424, 8.494], [3.199, 5.626, 0.21], [8.34, 5.359, 2.224], [9.023, 2.567, 3.927], [7.924, 3.13, 8.602], [6.217, 1.169, 2.17], [2.181, 5.449, 5.338], [5.598, 8.609, 8.926], [3.681, 7.247, 2.253], [2.71, 9.805, 6.537], [9.516, 8.17, 2.049], [10.595, 1.045, 0.296], [5.346, 10.423, 0.122], [9.571, 2.209, 6.589], [5.135, 10.579, 7.273], [5.79, 5.818, 1.653], [6.034, 3.299, 3.554], [5.528, 6.934, 4.05], [4.058, 9.136, 4.396], [0.666, 7.522, 6.503], [0.855, 5.204, 9.938], [5.347, 8.045, 6.443], [6.802, 9.126, 4.597], [8.227, 0.441, 5.205], [9.202, 0.833, 8.818], [1.328, 7.425, 0.969], [7.689, 7.256, 0.37], [1.316, 8.915, 4.462], [1.849, 3.046, 0.262], [2.329, 3.103, 4.441], [4.768, 3.809, 6.096], [7.515, 9.41, 7.084], [3.74, 1.933, 2.543], [7.418, 4.611, 0.005], [1.124, 1.779, 2.414], [7.882, 1.01, 0.379], [5.144, 1.476, 4.761], [10.544, 6.723, 4.195], [9.149, 5.398, 8.814], [3.823, 8.028, 10.555], [2.944, 6.527, 7.531], [10.53, 3.134, 8.77], [10.083, 3.423, 1.201]], "Si": [[1.633, 6.269, 6.666], [8.556, 2.009, 5.333], [2.355, 1.8, 3.42], [0.066, 8.015, 5.046], [2.267, 4.426, 10.257], [5.204, 1.899, 3.189], [5.406, 8.331, 4.83], [5.958, 9.192, 7.425], [2.844, 7.137, 0.878], [2.401, 4.698, 3.895], [4.514, 9.369, 9.929], [7.68, 4.671, 9.088], [2.62, 9.736, 4.922], [9.263, 2.307, 8.167], [3.517, 0.03, 7.571], [8.051, 9.621, 5.534], [9.271, 0.392, 10.369], [10.629, 4.757, 8.718], [5.781, 2.958, 5.243], [0.543, 2.375, 1.018], [7.317, 5.858, 1.098], [8.469, 8.59, 0.99], [4.753, 6.201, 2.848], [6.641, 0.107, 1.019]], "Y": [[8.193, 3.146, 2.117], [2.831, 3.468, 6.876], [10.539, 6.261, 2.15], [4.482, 6.18, 8.904]]}}, "run_times": ["a learned potential's quench at 7 K/ps in LAMMPS, 4 melts to a run, 4 runs (399 to 401 atoms): 4,237 to 4,422 s each on 4 vCPUs (AMD EPYC).", "a learned potential's quench of 6 small cells in LAMMPS (80 atoms): 270 s on 4 vCPUs (AMD EPYC).", "r²SCAN relaxation, 6 runs (80 to 82 atoms): 22 to 120 s each on 16 vCPUs (AMD EPYC, Intel Xeon).", "r²SCAN single point, 6 runs (80 to 82 atoms): 7 to 17 s each on 16 vCPUs (AMD EPYC, Intel Xeon).", "HSE06 single point, 6 runs (80 to 82 atoms): 13 to 23 s each on 16 vCPUs (AMD EPYC)."]}